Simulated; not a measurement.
{"material": "LiPtGa2", "structure_type": "space group Fm-3m", "space_group": "Fm-3m (225)", "method": "Plane-wave PAW DFT, on a perfect, fully ordered crystal. r²SCAN, PBEsol and RPBE each relaxed it at 0 K within its space group, and searched its primitive cell for a lower electronic or magnetic state. Each keeps its own lattice. The main method is r²SCAN, whose lattice and moments any further method takes, with no such search. Spin–orbit coupling is left out unless it's named. The values are thermal means at 295 K over the interpolated bands' Fermi surface, of both spins. ρλ is the resistivity times the mean free path if every state has the same path, and at equal specularity and reflection a lower one usually means that walls and grain boundaries cost less. Its mean is that of the mean conductivity. The ballistic conductance is per area of the named plane. Sheets are counted in the double-zone scheme where the space group sticks bands together. These values have no lab check of their own.", "conventional_cell_by_method": {"r²SCAN": {"a_A": 6.103}, "PBEsol": {"a_A": 6.0861}, "RPBE": {"a_A": 6.2307}}, "primitive_cell_in_r²SCAN": {"vectors_A": [[0.0, 3.0515, 3.0515], [3.0515, 0.0, 3.0515], [3.0515, 3.0515, 0.0]], "fractional_sites": [["Li", 0.0, 0.0, 0.0], ["Pt", 0.5, 0.5, 0.5], ["Ga", 0.25, 0.25, 0.25], ["Ga", 0.75, 0.75, 0.75]]}, "by_method": {"r²SCAN": {"rho_lambda_1e-16_ohm_m2": 11.0, "ballistic_conductance_1e15_S_m2": {"(001)": 0.683, "(110)": 0.669, "(111)": 0.697, "mean over all planes": 0.683}, "area_of_both_spins_per_A2": 27.8, "mean_speed_1e5_m_s": 12.0, "states_per_eV_and_atom": 0.215}, "PBEsol": {"rho_lambda_1e-16_ohm_m2": 11.0, "ballistic_conductance_1e15_S_m2": {"(001)": 0.683, "(110)": 0.669, "(111)": 0.692, "mean over all planes": 0.681}, "area_of_both_spins_per_A2": 27.7, "mean_speed_1e5_m_s": 11.6, "states_per_eV_and_atom": 0.218}, "RPBE": {"rho_lambda_1e-16_ohm_m2": 11.4, "ballistic_conductance_1e15_S_m2": {"(001)": 0.665, "(110)": 0.646, "(111)": 0.665, "mean over all planes": 0.658}, "area_of_both_spins_per_A2": 26.8, "mean_speed_1e5_m_s": 11.4, "states_per_eV_and_atom": 0.23}, "r²SCAN with spin–orbit coupling": {"rho_lambda_1e-16_ohm_m2": 11.8, "ballistic_conductance_1e15_S_m2": {"(001)": 0.621, "(110)": 0.624, "(111)": 0.659, "mean over all planes": 0.635}, "area_of_both_spins_per_A2": 25.9, "mean_speed_1e5_m_s": 11.0, "states_per_eV_and_atom": 0.217}, "LAK": {"rho_lambda_1e-16_ohm_m2": 10.2, "ballistic_conductance_1e15_S_m2": {"(001)": 0.734, "(110)": 0.718, "(111)": 0.754, "mean over all planes": 0.735}, "area_of_both_spins_per_A2": 30.0, "mean_speed_1e5_m_s": 11.6, "states_per_eV_and_atom": 0.272}, "TASK": {"rho_lambda_1e-16_ohm_m2": 10.5, "ballistic_conductance_1e15_S_m2": {"(001)": 0.712, "(110)": 0.695, "(111)": 0.727, "mean over all planes": 0.711}, "area_of_both_spins_per_A2": 29.0, "mean_speed_1e5_m_s": 12.5, "states_per_eV_and_atom": 0.229}, "HSE06": {"rho_lambda_1e-16_ohm_m2": 10.9, "ballistic_conductance_1e15_S_m2": {"(001)": 0.686, "(110)": 0.678, "(111)": 0.708, "mean over all planes": 0.69}, "area_of_both_spins_per_A2": 28.1, "mean_speed_1e5_m_s": 13.2, "states_per_eV_and_atom": 0.202}}, "mean_rho_lambda": {"range_across_methods_as_percent_of_their_mean": 15.0, "over_copper's_in_the_same_functional": {"r²SCAN": 1.67, "PBEsol": 1.69, "RPBE": 1.65, "r²SCAN with spin–orbit coupling": 1.79, "LAK": 1.55, "TASK": 1.6, "HSE06": 1.65}}, "sheets_in_r²SCAN_at_0_K_with_at_least_1_percent_of_the_area": [{"copies": 1, "form": "open", "percent_of_the_area": 57.0, "mean_speed_1e5_m_s": 11.0}, {"copies": 1, "form": "open", "percent_of_the_area": 41.0, "mean_speed_1e5_m_s": 13.6}, {"copies": 6, "form": "closed, around holes", "percent_of_the_area": 2.0, "mean_speed_1e5_m_s": 8.26}], "percent_of_the_projected_states_within_0.1_eV_of_the_Fermi_level_in_r²SCAN": {"Li s": 1, "Li p": 1, "Pt s": 2, "Pt p": 4, "Pt d": 18, "Ga s": 10, "Ga p": 64, "Ga d": 1}, "run_times": ["r²SCAN relaxation of the crystal, with a search for lower electronic states, in the DFT code (4 atoms): 20 s on 32 vCPUs (AMD EPYC).", "PBEsol relaxation of the crystal, with a search for lower electronic states, in the DFT code (4 atoms): 15 s on 32 vCPUs (AMD EPYC).", "RPBE relaxation of the crystal, with a search for lower electronic states, in the DFT code (4 atoms): 16 s on 32 vCPUs (AMD EPYC).", "r²SCAN Fermi surface, in the DFT code (4 atoms): 9 s on 16 vCPUs (AMD EPYC).", "PBEsol Fermi surface, in the DFT code (4 atoms): 7 s on 16 vCPUs (AMD EPYC 9755).", "RPBE Fermi surface, in the DFT code (4 atoms): 6 s on 16 vCPUs (Intel Xeon 6975P-C).", "r²SCAN with spin–orbit coupling Fermi surface, in the DFT code (4 atoms): 11 s on 16 vCPUs (AMD EPYC).", "LAK Fermi surface, in the DFT code (4 atoms): 10 s on 16 vCPUs (AMD EPYC).", "TASK Fermi surface, in the DFT code (4 atoms): 8 s on 16 vCPUs (AMD EPYC 9755).", "HSE06 Fermi surface, in the DFT code (4 atoms): 9 s on 16 vCPUs (AMD EPYC)."]}